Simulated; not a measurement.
{"subject": "Diffusion of the Si vacancy along the coherent interface of C54 TiSi2(001) with O-terminated α-quartz SiO2(0001)", "series": ["Vacancies, alone or with a guest, diffusing along the coherent interface of C54 TiSi2(001) with O-terminated α-quartz SiO2(0001), in which the moving element changes", "Diffusion of the Si vacancy along interfaces of TiSi2 (C54), in which the liner or cap changes"], "method": "Plane-wave PAW r²SCAN, at a cutoff of 540 eV, with no spin–orbit coupling, zero-point energy, tunnelling or entropy. The periodic cell has 108 sites and one defect, 8.2 Å from its images. Its size is fixed, as are the atoms at its second interface, 12.8 Å away through the TiSi2 and 11.5 Å on the other side. The perfect crystal's cell has 96 sites, and meshes that are about as dense. A learned potential proposed the defect's forms and the hops between them, some of several atoms at once, from 4.5 Å into the TiSi2, where heights are negative, to 1.0 Å beyond the interface. Any Si site of the SiO2 in that zone counted as the wire's do. An optimiser of ours then relaxed on r²SCAN's forces the forms that might be lowest, and the forms and saddles of the lowest routes, aiming at 0.03 eV/Å, on 6 k-points and with a Gaussian smearing of 0.25 eV. Those runs had no spin. Hops in which atoms pass from site to site in a ring round the cell, or that take an antisite about half its width from the rest of the defect, were left out. Each relaxed hop was traced from end to end, in steps that move no atom by more than about 1 Å, so a short one may have no points but its ends and its top. No frequencies were calculated. Each energy is a single point on 41 k-points, with a search for lower electronic states, extrapolated from a smearing of 0.15 eV. There the program solves a few k-points and interpolates to the rest, and the search's trials take a coarser mesh. The other methods are such single points on r²SCAN's deciding structures, on 41 k-points, scaled to their own volume of TiSi2: PBEsol (510 eV, lengths × 0.996) and RPBE (510 eV, lengths × 1.0114). Lengths, charges and moments are r²SCAN's. A route is a chain of hops that carries the defect on without end, at least partly along the named direction, and its migration barrier is its highest point over that defect's lowest form. Either element could hop into the vacancy, making antisites near it (up to three in the search's starts), so the defect is any such group that lacks one Si atom, and it travels whole. Routes that need a second vacancy are left out. The clean interface has the crystal's composition, and a strongly bound defect may mean that a real one doesn't. Each migration barrier counts from the lowest state in its own cell, so where the interface binds the mover it can have a higher one than the crystal and still carry more.", "known_errors": "In random cases without a gap, a second search, twice as hard and on another potential, changed the easiest direction's value by 0.03 eV on average (2% of the mean value), and by over 0.1 eV in 4 of 32, and the other direction's by 0.02 eV on average (1% of the mean value), and by over 0.1 eV in 3 of 32. In tests, mostly of metals' grain boundaries, a new search in a cell of about twice the area changed the easiest direction's value by 0.15 eV on average (8% of the mean value), and by over 0.1 eV in 7 of 12, and the other direction's by 0.13 eV on average (6% of the mean value), and by over 0.1 eV in 3 of 11. One ordered boundary or interface at 0 K isn't a real one, which is more disordered and has many routes. ", "lab_check": "This sort missed its lab check, of activation energies along wires' interfaces. Differences between liners or caps were off by 0.39 eV, or 128% of their measured size. Real liners and caps are often amorphous, and ours are crystals.", "clean_interface": {"method": "r²SCAN", "surface_cells_of_wire_and_partner": [1, 1], "angle_between_their_shortest_lattice_vectors_deg": 0.1, "wire_strain_percent": 0, "partner_principal_strains_percent": [-2.9, -3.4], "wire_thickness_A": 12.8, "partner_thickness_A": 11.4, "wire_atoms_in_a_full_layer": 9, "wire_atoms_added_at_the_interface": -6, "wires_outer_layers": [{"atoms": 3, "spacing_from_the_partners_first_layer_A": 0.36}, {"atoms": 9, "spacing_from_the_partners_first_layer_A": 2.23}], "pairs_across_the_interface": {"Si-O": {"shortest_A": 1.65, "within_2.12_A": {"pairs_per_nm2": 6.8, "mean_A": 1.7}}, "Si-Si": {"shortest_A": 2.88}, "Ti-O": {"shortest_A": 1.94, "within_2.71_A": {"pairs_per_nm2": 11.9, "mean_A": 2.22}}, "Ti-Si": {"shortest_A": 2.91, "within_3.25_A": {"pairs_per_nm2": 3.4, "mean_A": 3.07}}}, "work_of_parting_one_layer_within_the_wire_J_m2": 3.26, "found_by": "learned potentials' searches over translations and the number of the wire's formula units, with the lowest forms relaxed in r²SCAN. The orientation and termination were chosen, and the interface was kept sharp."}, "in_the_perfect_crystal": [{"defect": "the Si vacancy", "searched": {"PET-MAD": {"starts": 250, "forms": 206, "paths": 24}, "r²SCAN": {"forms": 7, "paths": 1}}, "forms": [{"form": "A", "emptiest_Si_site_before_it_was_emptied": {"neighbours_A": {"Si": [2.52, 2.52, 2.67, 2.79, 2.79, 3.19, 3.19, 3.19, 3.19], "Ti": [2.55, 2.55, 2.74, 2.74, 2.78]}, "next_atom_beyond_those_A": 4.18, "Voronoi_volume_A3": 13.9}, "nearest_atom_to_that_site_now_A": 2.52, "over_the_lowest_form_eV": {"r²SCAN": 0.0}}, {"form": "B", "antisites": ["Ti on Si, 2.8 Å from the empty site"], "element_of_the_empty_site": "Ti", "emptiest_Ti_site_before_it_was_emptied": {"neighbours_A": {"Si": [2.55, 2.55, 2.55, 2.55, 2.74, 2.74, 2.74, 2.74, 2.78, 2.78], "Ti": [3.19, 3.19, 3.19, 3.19]}, "next_atom_beyond_those_A": 4.18, "Voronoi_volume_A3": 14.0}, "nearest_atom_to_that_site_now_A": 2.24, "over_the_lowest_form_eV": {"r²SCAN": 1.74}}, {"form": "C", "antisites": ["Ti on Si, 2.7 Å from the empty site"], "element_of_the_empty_site": "Ti", "emptiest_Ti_site_before_it_was_emptied": {"neighbours_A": {"Si": [2.55, 2.55, 2.55, 2.55, 2.74, 2.74, 2.74, 2.74, 2.78, 2.78], "Ti": [3.19, 3.19, 3.19, 3.19]}, "next_atom_beyond_those_A": 4.18, "Voronoi_volume_A3": 14.0}, "nearest_atom_to_that_site_now_A": 2.36, "over_the_lowest_form_eV": {"r²SCAN": 1.93}}, {"form": "D", "antisites": ["Ti on Si, 4.2 Å from the empty site"], "element_of_the_empty_site": "Ti", "emptiest_Ti_site_before_it_was_emptied": {"neighbours_A": {"Si": [2.55, 2.55, 2.55, 2.55, 2.74, 2.74, 2.74, 2.74, 2.78, 2.78], "Ti": [3.19, 3.19, 3.19, 3.19]}, "next_atom_beyond_those_A": 4.18, "Voronoi_volume_A3": 14.0}, "nearest_atom_to_that_site_now_A": 2.41, "over_the_lowest_form_eV": {"r²SCAN": 2.28}}, {"form": "E", "antisites": ["Si on Ti, 2.7 Å from the empty site"], "atoms_between_sites": ["Ti"], "element_of_the_empty_site": "Si", "emptiest_Si_site_before_it_was_emptied": {"neighbours_A": {"Si": [2.52, 2.52, 2.67, 2.79, 2.79, 3.19, 3.19, 3.19, 3.19], "Ti": [2.55, 2.55, 2.74, 2.74, 2.78]}, "next_atom_beyond_those_A": 4.18, "Voronoi_volume_A3": 13.9}, "nearest_atom_to_that_site_now_A": 1.78, "host_atoms_well_off_their_sites": 1, "over_the_lowest_form_eV": {"r²SCAN": 2.68}}, {"form": "F", "antisites": ["Si on Ti, 5.5 Å from the empty site"], "atoms_between_sites": ["Si", "Si", "Si", "Ti"], "element_of_the_empty_site": "Si", "emptiest_Si_site_before_it_was_emptied": {"neighbours_A": {"Si": [2.52, 2.52, 2.67, 2.79, 2.79, 3.19, 3.19, 3.19, 3.19], "Ti": [2.55, 2.55, 2.74, 2.74, 2.78]}, "next_atom_beyond_those_A": 4.18, "Voronoi_volume_A3": 13.9}, "nearest_atom_to_that_site_now_A": 1.53, "host_atoms_well_off_their_sites": 4, "over_the_lowest_form_eV": {"r²SCAN": 2.68}}], "main_hops": [{"hop": 1, "between_forms": ["A", "A"], "atoms_that_move_A": [["Si", 2.64]], "Si_at_the_top": {"neighbours_A": {"Si": [2.3, 2.41], "Ti": [2.5, 2.52, 2.55, 2.71]}, "next_atom_beyond_those_A": 3.17, "Voronoi_volume_A3": 16.7, "Bader_charge_e": -0.75}, "top_over_its_two_ends_eV": {"r²SCAN": [0.39, 0.39]}, "top_over_the_lowest_form_eV": {"r²SCAN": 0.39}}], "lowest_route_in_any_direction": {"hops_in_a_repeat": 2, "repeat_A": 4.78, "highest_hop": 1, "migration_barrier_eV": {"r²SCAN": 0.39, "PBEsol": 0.48, "RPBE": 0.41}}}], "at_the_interface": [{"defect": "the Si vacancy", "searched": {"PET-MAD": {"starts": 798, "forms": 284, "paths": 377}, "r²SCAN": {"forms": 17, "paths": 14, "further_tops_looked_at": 38}}, "forms": [{"form": "A", "emptiest_Si_site_before_it_was_emptied": {"height_A": 0.41, "neighbours_A": {"O": [1.65, 1.75]}, "next_atom_beyond_those_A": 2.29, "Voronoi_volume_A3": 12.3}, "nearest_atom_to_that_site_now_A": 1.25, "host_atoms_well_off_their_sites": 2, "over_the_lowest_form_eV": {"r²SCAN": 0.0}}, {"form": "B", "atoms_between_sites": ["O", "Si", "Ti"], "element_of_the_empty_site": "Ti", "emptiest_Ti_site_before_it_was_emptied": {"height_A": 0.62, "neighbours_A": {"O": [1.94, 2.01]}, "next_atom_beyond_those_A": 2.4, "Voronoi_volume_A3": 11.9}, "nearest_atom_to_that_site_now_A": 2.13, "host_atoms_well_off_their_sites": 3, "over_the_lowest_form_eV": {"r²SCAN": 0.38}}, {"form": "C", "emptiest_Si_site_before_it_was_emptied": {"height_A": 0.52, "neighbours_A": {"O": [1.68, 1.73]}, "next_atom_beyond_those_A": 2.36, "Voronoi_volume_A3": 11.6}, "nearest_atom_to_that_site_now_A": 1.33, "host_atoms_well_off_their_sites": 1, "over_the_lowest_form_eV": {"r²SCAN": 0.43}}, {"form": "D", "atoms_between_sites": ["Ti"], "element_of_the_empty_site": "Ti", "emptiest_Ti_site_before_it_was_emptied": {"height_A": 0.62, "neighbours_A": {"O": [1.94, 2.01]}, "next_atom_beyond_those_A": 2.4, "Voronoi_volume_A3": 11.9}, "nearest_atom_to_that_site_now_A": 1.34, "host_atoms_well_off_their_sites": 1, "over_the_lowest_form_eV": {"r²SCAN": 0.45}}, {"form": "E", "emptiest_Si_site_before_it_was_emptied": {"height_A": 0.52, "neighbours_A": {"O": [1.68, 1.73]}, "next_atom_beyond_those_A": 2.36, "Voronoi_volume_A3": 11.6}, "nearest_atom_to_that_site_now_A": 1.53, "host_atoms_well_off_their_sites": 1, "over_the_lowest_form_eV": {"r²SCAN": 0.58}}, {"form": "F", "emptiest_Si_site_before_it_was_emptied": {"height_A": -1.45, "neighbours_A": {"Si": [2.41, 2.55, 2.62, 2.99, 3.07, 3.16], "Ti": [2.54, 2.6, 2.82, 2.87]}, "next_atom_beyond_those_A": 3.54, "Voronoi_volume_A3": 18.2}, "nearest_atom_to_that_site_now_A": 1.48, "host_atoms_well_off_their_sites": 1, "over_the_lowest_form_eV": {"r²SCAN": 0.61}}, {"form": "G", "emptiest_Si_site_before_it_was_emptied": {"height_A": -1.48, "neighbours_A": {"Ti": [2.4, 2.47, 2.68, 2.72, 2.75], "Si": [2.45, 2.62, 2.79, 2.8]}, "next_atom_beyond_those_A": 3.09, "Voronoi_volume_A3": 14.4}, "nearest_atom_to_that_site_now_A": 1.66, "host_atoms_well_off_their_sites": 3, "over_the_lowest_form_eV": {"r²SCAN": 0.67}}, {"form": "H", "emptiest_Si_site_before_it_was_emptied": {"height_A": -1.37, "neighbours_A": {"Si": [2.36, 2.48, 2.56, 2.79, 2.99], "Ti": [2.55, 2.69, 2.79, 2.83]}, "next_atom_beyond_those_A": 3.12, "Voronoi_volume_A3": 15.7}, "nearest_atom_to_that_site_now_A": 1.35, "host_atoms_well_off_their_sites": 1, "over_the_lowest_form_eV": {"r²SCAN": 0.69}}, {"form": "I", "emptiest_Si_site_before_it_was_emptied": {"height_A": -1.45, "neighbours_A": {"Si": [2.41, 2.55, 2.62, 2.99, 3.07, 3.16], "Ti": [2.54, 2.6, 2.82, 2.87]}, "next_atom_beyond_those_A": 3.54, "Voronoi_volume_A3": 18.2}, "nearest_atom_to_that_site_now_A": 1.39, "host_atoms_well_off_their_sites": 2, "over_the_lowest_form_eV": {"r²SCAN": 0.76}}, {"form": "J", "emptiest_Si_site_before_it_was_emptied": {"height_A": -1.37, "neighbours_A": {"Si": [2.36, 2.48, 2.56, 2.79, 2.99], "Ti": [2.55, 2.69, 2.79, 2.83]}, "next_atom_beyond_those_A": 3.12, "Voronoi_volume_A3": 15.7}, "nearest_atom_to_that_site_now_A": 1.36, "host_atoms_well_off_their_sites": 2, "over_the_lowest_form_eV": {"r²SCAN": 0.81}}, {"form": "K", "emptiest_Si_site_before_it_was_emptied": {"height_A": -1.48, "neighbours_A": {"Ti": [2.4, 2.47, 2.68, 2.72, 2.75], "Si": [2.45, 2.62, 2.79, 2.8]}, "next_atom_beyond_those_A": 3.09, "Voronoi_volume_A3": 14.4}, "nearest_atom_to_that_site_now_A": 1.53, "host_atoms_well_off_their_sites": 1, "over_the_lowest_form_eV": {"r²SCAN": 0.85}}, {"form": "L", "emptiest_Si_site_before_it_was_emptied": {"height_A": -1.45, "neighbours_A": {"Si": [2.41, 2.55, 2.62, 2.99, 3.07, 3.16], "Ti": [2.54, 2.6, 2.82, 2.87]}, "next_atom_beyond_those_A": 3.54, "Voronoi_volume_A3": 18.2}, "nearest_atom_to_that_site_now_A": 1.7, "host_atoms_well_off_their_sites": 2, "over_the_lowest_form_eV": {"r²SCAN": 1.31}}], "main_hops": [{"hop": 1, "between_forms": ["A", "I"], "atoms_that_move_A": [["Si", 1.3]], "Si_at_the_top": {"height_A": -0.9, "neighbours_A": {"Si": [2.39, 2.5, 2.57], "Ti": [2.5, 2.56, 2.6]}, "next_atom_beyond_those_A": 2.95, "Voronoi_volume_A3": 16.0, "Bader_charge_e": -0.64}, "top": "Its higher end, as no barrier was found between the two.", "top_over_its_two_ends_eV": {"r²SCAN": [0.76, 0.0]}, "top_over_the_lowest_form_eV": {"r²SCAN": 0.76}}, {"hop": 2, "between_forms": ["D", "F"], "atoms_that_move_A": [["Si", 2.36], ["Ti", 1.2], ["Si", 0.95]], "Si_at_the_top": {"height_A": -1.69, "neighbours_A": {"Si": [2.35, 2.39], "Ti": [2.54, 2.55, 2.55, 2.81, 2.96]}, "next_atom_beyond_those_A": 3.18, "Voronoi_volume_A3": 18.2}, "top_over_its_two_ends_eV": {"r²SCAN": [0.42, 0.26]}, "top_over_the_lowest_form_eV": {"r²SCAN": 0.87}}, {"hop": 3, "between_forms": ["K", "D"], "atoms_that_move_A": [["Si", 1.2], ["Ti", 1.15]], "Si_at_the_top": {"height_A": -1.85, "neighbours_A": {"Si": [2.28, 2.33, 2.96], "Ti": [2.46, 2.5, 2.54, 2.65, 2.97]}, "next_atom_beyond_those_A": 3.32, "Voronoi_volume_A3": 15.0}, "top_over_its_two_ends_eV": {"r²SCAN": [0.11, 0.52]}, "top_over_the_lowest_form_eV": {"r²SCAN": 0.97}}, {"hop": 4, "between_forms": ["K", "I"], "atoms_that_move_A": [["Si", 1.62], ["Si", 1.58], ["Si", 1.37]], "Si_at_the_top": {"height_A": -1.08, "neighbours_A": {"Si": [2.29, 2.85, 2.98], "Ti": [2.48, 2.53, 2.68]}, "next_atom_beyond_those_A": 3.06, "Voronoi_volume_A3": 16.8, "Bader_charge_e": -0.52, "moment_muB": -0.0}, "top_over_its_two_ends_eV": {"r²SCAN": [0.4, 0.49]}, "top_over_the_lowest_form_eV": {"r²SCAN": 1.25}}, {"hop": 5, "between_forms": ["A", "K"], "atoms_that_move_A": [["Si", 2.8], ["Si", 1.55], ["Si", 1.3], ["Si", 1.15]], "Si_at_the_top": {"height_A": -1.27, "neighbours_A": {"Si": [2.21], "Ti": [2.4, 2.49]}, "next_atom_beyond_those_A": 2.75, "Voronoi_volume_A3": 16.1}, "top_over_its_two_ends_eV": {"r²SCAN": [1.25, 0.4]}, "top_over_the_lowest_form_eV": {"r²SCAN": 1.25}}, {"hop": 6, "between_forms": ["K", "J"], "atoms_that_move_A": [["Si", 2.51], ["Si", 1.58], ["Si", 1.34], ["Si", 0.81]], "Si_at_the_top": {"height_A": -1.59, "neighbours_A": {"Si": [2.36, 2.37, 2.53], "Ti": [2.54, 2.65, 2.7]}, "next_atom_beyond_those_A": 3.25, "Voronoi_volume_A3": 17.2}, "top_over_its_two_ends_eV": {"r²SCAN": [0.41, 0.45]}, "top_over_the_lowest_form_eV": {"r²SCAN": 1.26}}, {"hop": 7, "between_forms": ["L", "A"], "atoms_that_move_A": [["Si", 1.5], ["Si", 1.34], ["Si", 1.23], ["Si", 1.17]], "Si_at_the_top": {"height_A": -1.43, "neighbours_A": {"Si": [2.25, 2.42, 2.77], "Ti": [2.52, 2.53, 2.78, 2.8]}, "next_atom_beyond_those_A": 3.11, "Voronoi_volume_A3": 17.6}, "top_over_its_two_ends_eV": {"r²SCAN": [0.03, 1.33]}, "top_over_the_lowest_form_eV": {"r²SCAN": 1.33}}, {"hop": 8, "between_forms": ["H", "L"], "atoms_that_move_A": [["Si", 1.7]], "Si_at_the_top": {"height_A": -1.07, "neighbours_A": {"Ti": [2.48, 2.52, 2.63], "Si": [2.75]}, "next_atom_beyond_those_A": 3.09, "Voronoi_volume_A3": 20.4, "Bader_charge_e": -0.66}, "top_over_its_two_ends_eV": {"r²SCAN": [0.82, 0.2]}, "top_over_the_lowest_form_eV": {"r²SCAN": 1.51}}], "lowest_route_along_[110]": {"hops_in_a_repeat": 5, "repeat_A": {"[110]": 7.16, "the normal to [110]": 4.13}, "highest_hop": 8, "migration_barrier_eV": {"r²SCAN": 1.51, "PBEsol": 1.5, "RPBE": 1.44}}, "lowest_route_along_the_normal_to_[110]": {"hops_in_a_repeat": 5, "repeat_A": {"[110]": 0.04, "the normal to [110]": 8.26}, "highest_hop": 4, "migration_barrier_eV": {"r²SCAN": 1.25, "PBEsol": 1.37, "RPBE": 1.28}}}], "result": {"in the perfect crystal": {"migration_barrier_eV": {"r²SCAN": 0.39, "PBEsol": 0.48, "RPBE": 0.41}}, "along [110]": {"migration_barrier_eV": {"r²SCAN": 1.51, "PBEsol": 1.5, "RPBE": 1.44}}, "along the normal to [110]": {"migration_barrier_eV": {"r²SCAN": 1.25, "PBEsol": 1.37, "RPBE": 1.28}}, "segregation_energy_eV_negative_if_bound": {"r²SCAN": -2.41, "PBEsol": -2.61, "RPBE": -2.43}, "easiest_top_over_the_lowest_state_in_the_perfect_crystal_eV": {"r²SCAN": -1.16, "PBEsol": -1.25, "RPBE": -1.15}, "easiest_direction_less_the_perfect_crystal_eV": {"r²SCAN": 0.86, "PBEsol": 0.88, "RPBE": 0.87}, "agreement": "The methods agree on the sign. In r²SCAN, PBEsol and RPBE the migration barrier is higher along the interface. They span 0.02 eV, or 2% of the largest.", "with_the_segregation_energy_counted": {"about": "That difference plus the segregation energy is the change in the activation energy of the flux that this defect carries, while it's dilute and in equilibrium with the perfect crystal. A strongly bound one soon fills its sites, and then gains less. Another defect may carry more.", "easiest_direction_less_the_perfect_crystal_eV": {"r²SCAN": -1.55, "PBEsol": -1.73, "RPBE": -1.56}, "agreement": "The methods agree on the sign. In r²SCAN, PBEsol and RPBE that flux has a lower activation energy along the interface. They span 0.18 eV, or 10% of the largest."}, "log10_rates": {"about": "The common logarithm of (kT/h) exp(−E/kT), per second, with that migration barrier as E. The prefactor is assumed, and entropies and correlation are left out, so it may be off by a few powers of ten. It's for a defect that is already there.", "at_100_C": {"easiest direction": {"r²SCAN": -4.0, "PBEsol": -5.6, "RPBE": -4.4, "spread": 1.6}, "perfect crystal": {"r²SCAN": 7.6, "PBEsol": 6.4, "RPBE": 7.4, "spread": 1.2}}, "at_400_C": {"easiest direction": {"r²SCAN": 3.8, "PBEsol": 2.9, "RPBE": 3.6, "spread": 0.9}, "perfect crystal": {"r²SCAN": 10.2, "PBEsol": 9.6, "RPBE": 10.1, "spread": 0.6}}}}, "structures": {"of": "the Si vacancy, at the interface, relaxed in r²SCAN", "cell_A": [[7.1153, 4.1324, 0.0], [-7.1577, 4.1324, 0.0], [-1.769, 0.4366, 24.2586]], "interface_at_z_A": 12.13, "symbols": "Ti Ti Ti O O O O O O Si Si Si Si Si Si Si Si Si Ti Ti Ti Ti Ti Ti Ti Ti Ti Ti Ti Ti Ti Ti Ti Ti O O O O O O O O O O O O O O O O O O O O O O O O O O O O O O Si Si Si Si Si Si Si Si Si Si Si Si Si Si Si Si Si Si Si Si Si Si Si Si Si Si Si Si Si Si Si Si Si Si Si Si Si Si Si Si Si Si Si", "lowest_form_A": [[-0.74, 3.1, 24.09], [-3.14, 7.23, 24.09], [-5.5, 3.09, 24.1], [-2.79, 7.75, 22.32], [-5.15, 3.6, 22.32], [-0.38, 3.61, 22.32], [-4.78, 6.1, 22.79], [-0.05, 6.12, 22.8], [-2.4, 2.0, 22.81], [-5.93, 4.08, 0.25], [-3.81, 5.6, 0.04], [-1.17, 4.09, 0.25], [0.94, 5.61, 0.06], [3.59, 4.08, 0.24], [-1.42, 1.47, 0.06], [-2.28, 0.86, 21.63], [-4.68, 4.95, 21.62], [0.07, 4.98, 21.63], [-0.17, 0.66, 2.2], [-2.57, 4.8, 2.2], [2.19, 4.8, 2.2], [-4.92, 4.79, 4.41], [-0.16, 4.79, 4.42], [4.6, 4.78, 4.4], [1.02, 6.85, 6.52], [-1.34, 2.7, 6.52], [3.42, 2.7, 6.56], [-3.64, 2.7, 8.61], [1.06, 2.75, 8.75], [-1.29, 6.8, 8.74], [2.37, 4.84, 10.86], [-0.08, 0.56, 10.92], [-2.66, 4.57, 10.99], [-4.98, 4.21, 12.78], [2.45, 4.45, 12.98], [-7.0, 4.49, 12.92], [-2.94, 4.52, 13.04], [-3.05, 6.87, 13.98], [-5.19, 2.73, 13.88], [-0.42, 2.8, 13.48], [3.86, 5.52, 14.95], [-5.6, 5.54, 14.79], [-0.96, 5.46, 14.8], [-3.29, 4.78, 15.63], [1.44, 4.73, 15.44], [-0.85, 0.81, 15.42], [4.34, 3.59, 16.75], [-5.38, 3.68, 16.74], [-0.55, 3.6, 16.69], [-4.81, 6.15, 17.3], [-0.02, 6.05, 17.27], [-2.31, 1.88, 17.39], [2.45, 4.25, 18.57], [-7.18, 4.18, 18.63], [-2.34, 4.19, 18.61], [-2.87, 6.64, 19.15], [-5.24, 2.54, 19.12], [-0.38, 2.55, 19.13], [-3.16, 1.37, 20.36], [-5.54, 5.43, 20.33], [-0.8, 5.48, 20.35], [-3.17, 4.82, 21.07], [1.57, 4.85, 21.05], [-7.94, 4.88, 21.08], [-4.95, 3.37, 2.28], [2.2, 2.06, 2.26], [-0.19, 3.38, 2.29], [-0.2, 6.18, 2.26], [4.57, 3.37, 2.28], [-2.56, 2.06, 2.26], [2.25, 6.17, 4.39], [-2.58, 3.4, 4.38], [-0.11, 2.04, 4.4], [2.19, 3.4, 4.39], [-2.51, 6.17, 4.41], [-0.21, 7.53, 4.38], [3.38, 5.43, 6.52], [-3.69, 4.14, 6.53], [1.01, 1.34, 6.56], [1.06, 4.09, 6.56], [-1.38, 5.45, 6.57], [5.83, 4.08, 6.54], [3.5, 4.08, 8.69], [-1.26, 1.31, 8.66], [-6.11, 4.11, 8.65], [-3.72, 5.47, 8.75], [-1.38, 4.05, 8.65], [1.19, 5.49, 8.6], [4.67, 3.47, 10.78], [-2.4, 1.92, 10.7], [-4.95, 3.31, 10.59], [2.12, 1.92, 10.89], [-0.56, 2.94, 11.79], [-0.15, 4.97, 10.51], [3.28, 3.02, 12.58], [-2.5, 5.38, 14.36], [2.39, 5.43, 14.34], [0.01, 1.38, 14.18], [4.81, 5.0, 16.14], [-4.8, 5.04, 16.15], [-0.03, 4.98, 16.05], [3.37, 3.09, 17.96], [0.88, 7.19, 17.96], [-1.38, 3.07, 17.97], [-2.3, 5.29, 19.8], [2.46, 5.32, 19.79], [-7.06, 5.3, 19.8]], "top_of_the_easiest_route_A": [[-0.74, 3.1, 24.09], [-3.14, 7.23, 24.09], [-5.5, 3.09, 24.1], [-2.79, 7.75, 22.32], [-5.15, 3.6, 22.32], [-0.38, 3.61, 22.32], [-4.78, 6.1, 22.79], [-0.05, 6.12, 22.8], [-2.4, 2.0, 22.81], [-5.93, 4.08, 0.25], [-3.81, 5.6, 0.04], [-1.17, 4.09, 0.25], [0.94, 5.61, 0.06], [3.59, 4.08, 0.24], [-1.42, 1.47, 0.06], [-2.28, 0.86, 21.63], [-4.68, 4.95, 21.62], [0.07, 4.98, 21.63], [-0.18, 0.67, 2.2], [-2.58, 4.8, 2.2], [2.18, 4.8, 2.19], [-4.95, 4.8, 4.4], [-0.2, 4.8, 4.4], [4.56, 4.8, 4.41], [0.97, 6.84, 6.5], [-1.38, 2.72, 6.54], [3.37, 2.75, 6.52], [-3.75, 2.77, 8.72], [1.06, 2.69, 8.65], [-1.4, 6.85, 8.7], [2.27, 4.94, 10.91], [-0.26, 0.55, 10.93], [-2.5, 4.83, 10.83], [-5.19, 4.4, 12.74], [2.47, 4.46, 13.0], [-7.14, 4.54, 12.97], [-2.27, 4.48, 12.98], [-3.03, 6.84, 13.79], [-4.91, 2.8, 13.67], [-0.8, 2.65, 13.97], [3.93, 5.51, 14.98], [-5.69, 5.44, 14.81], [-0.92, 5.67, 14.96], [-3.3, 4.77, 15.44], [1.47, 4.9, 15.4], [-0.85, 0.53, 15.59], [4.23, 3.57, 16.79], [-5.28, 3.6, 16.73], [-0.48, 3.63, 16.69], [-4.8, 6.06, 17.29], [0.05, 6.03, 17.4], [-2.26, 1.89, 17.4], [2.38, 4.21, 18.61], [-7.11, 4.21, 18.62], [-2.32, 4.21, 18.58], [-2.91, 6.63, 19.18], [-5.16, 2.56, 19.16], [-0.36, 2.58, 19.14], [-3.15, 1.33, 20.34], [-5.53, 5.46, 20.34], [-0.8, 5.48, 20.35], [-3.17, 4.79, 21.07], [1.58, 4.86, 21.08], [-7.93, 4.89, 21.07], [-4.95, 3.38, 2.28], [2.19, 2.06, 2.25], [-0.2, 3.38, 2.29], [-0.21, 6.2, 2.26], [4.56, 3.38, 2.28], [-2.57, 2.07, 2.26], [2.21, 6.18, 4.39], [-2.61, 3.41, 4.38], [-0.15, 2.05, 4.4], [2.15, 3.4, 4.37], [-2.53, 6.18, 4.41], [-0.26, 7.54, 4.38], [3.34, 5.51, 6.54], [-3.74, 4.12, 6.54], [0.98, 1.32, 6.53], [1.03, 4.11, 6.52], [-1.42, 5.42, 6.57], [5.78, 4.12, 6.54], [3.36, 4.16, 8.65], [-1.39, 1.37, 8.7], [-6.28, 4.04, 8.6], [-3.62, 5.53, 8.6], [-1.26, 4.06, 8.74], [1.02, 5.46, 8.66], [4.39, 3.46, 10.7], [-2.49, 2.0, 10.81], [2.18, 0.71, 10.34], [-1.27, 3.14, 12.45], [0.54, 3.1, 11.05], [0.04, 6.19, 10.71], [2.95, 2.82, 12.54], [-2.37, 5.47, 14.32], [2.48, 5.48, 14.28], [-0.12, 1.24, 14.36], [4.79, 4.95, 16.21], [-4.76, 4.98, 16.11], [0.03, 5.05, 16.12], [3.3, 3.04, 18.0], [0.96, 7.21, 18.0], [-1.34, 3.08, 17.96], [-2.3, 5.27, 19.8], [2.46, 5.3, 19.81], [-7.04, 5.32, 19.8]]}, "run_times": ["search for forms and paths on the learned potential PET-MAD (107 atoms): 9,088 s on 16 vCPUs (AMD EPYC).", "r²SCAN relaxations of forms, paths and saddles in the DFT code, 43 runs (95 to 107 atoms): 148 to 2,233 s each on 8 vCPUs (AMD EPYC, AMD EPYC 9755, Intel Xeon).", "search for forms and paths on the learned potential PET-MAD, 15 runs (95 to 107 atoms): 2 to 901 s each on 8 vCPUs (AMD EPYC, Intel Xeon).", "r²SCAN single point, with a search for lower electronic states, in the DFT code, 26 runs (95 to 108 atoms): 354 to 1,667 s each on 8 vCPUs (AMD EPYC, Intel Xeon).", "r²SCAN single point, with a search for lower electronic states, in the DFT code, in which at least one calculation stopped for want of memory, 3 runs (107 atoms): 1,126 to 1,757 s each on 8 vCPUs (Intel Xeon).", "r²SCAN single point, with a search for lower electronic states, in the DFT code, 3 runs (107 atoms): 509 to 1,336 s each on 16 vCPUs (AMD EPYC, Intel Xeon).", "PBEsol stresses of the perfect crystal, for its lattice, in the DFT code (6 atoms): 76 s on 16 vCPUs (AMD EPYC).", "PBEsol single point, with a search for lower electronic states, in the DFT code, 7 runs (95 to 108 atoms): 191 to 743 s each on 8 vCPUs (AMD EPYC, Intel Xeon).", "RPBE stresses of the perfect crystal, for its lattice, in the DFT code (6 atoms): 59 s on 16 vCPUs (AMD EPYC).", "RPBE single point, with a search for lower electronic states, in the DFT code, 7 runs (95 to 108 atoms): 159 to 844 s each on 8 vCPUs (AMD EPYC, Intel Xeon)."]}